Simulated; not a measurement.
{"series": "Single impacts of He at 25 eV on bare Si(100), with buckled dimers (p(2×2)), along the normal", "what_changes": "the aim", "about": "These values are gathered from the members' own records, and the series may have further members that aren't given here. A pair of members is compared in the methods that have both. The methods disagree on it if two put it in opposite orders, each by more than any stated margin, and it's otherwise too close to tell if one is within that margin. Signs are counted likewise. A percentage is null where the mean size is within the margin. Agreement between methods doesn't show that they're right.", "quantities": [{"quantity": "the projectile's greatest depth beneath the host's highest atom, in Å", "methods_and_checks": ["Each value is from one trajectory of a neutral atom into a slab at rest, by Born–Oppenheimer dynamics in VASP in the functional that is named. It hasn't been checked against measurements."], "members": [{"member": "a point 0.1 Å from the highest Si atom", "note": "Its own record lists a doubt.", "r²SCAN": -0.72}, {"member": "point 1 of an evenly scattered sequence", "note": "Its own record lists a doubt.", "r²SCAN": 7.81}]}, {"quantity": "the greatest kinetic energy of any of the slab's atoms, in eV", "methods_and_checks": ["Each value is from one trajectory of a neutral atom into a slab at rest, by Born–Oppenheimer dynamics in VASP in the functional that is named. It hasn't been checked against measurements."], "members": [{"member": "a point 0.1 Å from the highest Si atom", "note": "Its own record lists a doubt.", "r²SCAN": 10.79}, {"member": "point 1 of an evenly scattered sequence", "note": "Its own record lists a doubt.", "r²SCAN": 3.42}]}, {"quantity": "the potential energy at the step with the greatest force on the projectile, in eV", "methods_and_checks": ["Single points in VASP on structures from one r²SCAN trajectory for each member, counted from the slab at rest and the projectile far away. All the methods share those structures, and what an impact leaves is partly chance, so their agreement doesn't make a jump between members a trend. No such energy has been checked against a measurement."], "members": [{"member": "a point 0.1 Å from the highest Si atom", "note": "Its own record lists a doubt.", "r²SCAN": 21.12, "r²SCAN+rVV10": 21.08, "PBEsol": 20.93, "RPBE": 21.61}, {"member": "point 1 of an evenly scattered sequence", "note": "Its own record lists a doubt.", "r²SCAN": 16.94, "r²SCAN+rVV10": 16.88, "PBEsol": 16.31, "RPBE": 17.19, "HSE06": 17.11}], "agreement": {"margin": 0.2, "all methods": {"on_each_member's_sign": {"agree": 2, "disagree": 0}, "on_each_pair's_order": {"agree": 1, "disagree": 0}}, "r²SCAN+rVV10 against r²SCAN": {"on_each_member's_sign": {"agree": 2, "disagree": 0}, "on_each_pair's_order": {"agree": 1, "disagree": 0}, "mean_difference": -0.05, "mean_absolute_difference_as_percent_of_the_mean_size": 0.3, "mean_absolute_difference_in_changes_between_members_as_percent_of_their_mean_size": 0.5}, "PBEsol against r²SCAN": {"on_each_member's_sign": {"agree": 2, "disagree": 0}, "on_each_pair's_order": {"agree": 1, "disagree": 0}, "mean_difference": -0.41, "mean_absolute_difference_as_percent_of_the_mean_size": 2.2, "mean_absolute_difference_in_changes_between_members_as_percent_of_their_mean_size": 10.5}, "RPBE against r²SCAN": {"on_each_member's_sign": {"agree": 2, "disagree": 0}, "on_each_pair's_order": {"agree": 1, "disagree": 0}, "mean_difference": 0.37, "mean_absolute_difference_as_percent_of_the_mean_size": 1.9, "mean_absolute_difference_in_changes_between_members_as_percent_of_their_mean_size": 5.7}}}, {"quantity": "the lasting energy of the relaxed slab and of all that left it, in eV", "methods_and_checks": ["Single points in VASP on structures from one r²SCAN trajectory for each member, counted from the slab at rest and the projectile far away. All the methods share those structures, and what an impact leaves is partly chance, so their agreement doesn't make a jump between members a trend. No such energy has been checked against a measurement. The periodic cells are small, which can change what leaves and the damage. Such cells were tested against much larger ones with Ar, on a learned potential. Where either cell lost an atom off its top, both lost as many in about 70%. The counts of broken bonds differed by 28% of their mean. Bonds are judged by distance."], "members": [{"member": "a point 0.1 Å from the highest Si atom", "note": "One k-point couples the damage to its periodic images, so each method's value includes +0.23 eV, by which a shifted 2×2 mesh changes r²SCAN's on the same structures. Its own record lists a doubt.", "r²SCAN": 0.24, "r²SCAN+rVV10": 0.22, "PBEsol": 0.1, "RPBE": 0.38}, {"member": "point 1 of an evenly scattered sequence", "note": "One k-point couples the damage to its periodic images, so each method's value includes +0.12 eV, by which a shifted 2×2 mesh changes r²SCAN's on the same structures. Its own record lists a doubt.", "r²SCAN": 2.46, "r²SCAN+rVV10": 2.41, "PBEsol": 2.16, "RPBE": 2.62}], "agreement": {"margin": 0.3, "all methods": {"on_each_member's_sign": {"agree": 1, "disagree": 0, "too_close_to_tell": 1}, "on_each_pair's_order": {"agree": 1, "disagree": 0}}, "r²SCAN+rVV10 against r²SCAN": {"on_each_member's_sign": {"agree": 1, "disagree": 0, "too_close_to_tell": 1}, "on_each_pair's_order": {"agree": 1, "disagree": 0}, "mean_difference": -0.035, "mean_absolute_difference_as_percent_of_the_mean_size": 2.6, "mean_absolute_difference_in_changes_between_members_as_percent_of_their_mean_size": 1.4}, "PBEsol against r²SCAN": {"on_each_member's_sign": {"agree": 1, "disagree": 0, "too_close_to_tell": 1}, "on_each_pair's_order": {"agree": 1, "disagree": 0}, "mean_difference": -0.22, "mean_absolute_difference_as_percent_of_the_mean_size": 16.3, "mean_absolute_difference_in_changes_between_members_as_percent_of_their_mean_size": 7.2}, "RPBE against r²SCAN": {"on_each_member's_sign": {"agree": 1, "disagree": 0, "too_close_to_tell": 1}, "on_each_pair's_order": {"agree": 1, "disagree": 0}, "mean_difference": 0.15, "mean_absolute_difference_as_percent_of_the_mean_size": 11.1, "mean_absolute_difference_in_changes_between_members_as_percent_of_their_mean_size": 0.9}}}]}